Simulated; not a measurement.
{"formula": "FrK4F5", "space_group": "C2/m", "property": "effective masses", "method": {"name": "r²SCAN without spin–orbit coupling or phonons, as the bare bands' conductivity masses, averaged over each edge's carriers at 300 K", "program": "The DFT code and BoltzTraP2 26.3.1"}, "notes": ["A carrier's mass is the harmonic mean over directions.", "The distance to the next band is the least at one k-point, among the states within 0.1 eV of the edge.", "A density-of-states mass gives the effective density of states at 300 K, and can lie under the conductivity mass where a band isn't parabolic.", "Spin–orbit coupling on its heavy atoms can change the masses markedly.", "Values are capped at 50 mₑ. A heavier mass is only rough, and the interpolation's noise can make it far too light.", "Coordinates of k are in the reciprocal axes of the conventional cell.", "The remaining notes are on the crystal's structure and ground state.", "Nearly all the compounds of Fr from which the hull is built are copies of like elements' compounds, so a missing competing phase is likelier than usual.", "The gap of a halide in r²SCAN is typically 25 to 35% too narrow, by our tests.", "With spin–orbit coupling a gap in r²SCAN is usually too narrow, so it needn't be nearer the real one than the gap without."], "caution": "Some of these results are doubtful; see the notes after them.", "values": {"electron_mass_mₑ": 0.48, "electron_masses_by_direction_mₑ": {"along b": 0.41, "at 8° from [101]": 0.52, "at 11° from [10−1]": 0.54}, "electron_density_of_states_mass_mₑ": 0.48, "effective_density_of_conduction_states_at_300_K_per_cm3": 8.3e+18, "conduction_bottom_at": "Γ", "distance_to_the_next_conduction_band_eV": 1.37, "hole_mass_mₑ": 41, "hole_masses_by_direction_mₑ": {"along b": 18, "at 3° from the normal to the bc plane": "over 50", "at 3° from c": "over 50"}, "hole_density_of_states_mass_mₑ": 23, "effective_density_of_valence_states_at_300_K_per_cm3": 2.8e+21, "valence_top_at": "near k = (0, 0.55, 0.03)", "distance_to_the_next_valence_band_eV": 0.01}, "structure": {"cell": {"a": 12.834, "b": 3.895, "c": 9.562, "beta": 119.22}, "sites": [["Fr", "2a", 0, 0, 0], ["K", "4i", 0.2, 0, 0.7882], ["K", "4i", 0.4021, 0, 0.5948], ["F", "2c", 0, 0, 0.5], ["F", "4i", 0.2077, 0, 0.3209], ["F", "4i", 0.3863, 0, 0.1191]], "relaxed_in": "r²SCAN", "starting_structure": "a guess, made by putting other elements into another crystal's structure, with its cell estimated from like compounds, by learned potentials and a fit to DFT's volumes"}, "ground_state": {"method": "r²SCAN", "program": "dft", "energy_above_hull_meV_per_atom": 29, "magnetic_order": "none"}, "notes_on_the_results": {"notes": ["Holes, whose edge lies at a point near k = (0, 0.55, 0.03): 18.3 mₑ along b, 84 at 3° from the normal to the bc plane and 170 at 3° from c, with a harmonic mean of 41.4. Their density-of-states mass, with all bands and valleys, is 23.0 mₑ. At the edge's own wavevector, the next band lies 0.10 eV lower. Among the states within 0.1 eV of the edge, that vertical distance falls to about 0.01 eV."], "on_the_method": {"known_error": "We have no test on bands as narrow as its holes', whose masses depend strongly on the functional, and whose real carriers often hop as small polarons, while in our tests the electrons' masses of 12 semiconductors were 8% off HSE06's."}}, "run_times": {"this_property": ["r²SCAN single point with band energies, 2 runs (10 atoms, 48 k-points): 15 s (bands at 1 k-point) and 35 s (bands at 85 k-points) on 4 vCPUs (Intel Xeon).", "r²SCAN single point with band energies, 4 runs (10 atoms, 48 k-points): from 11 s (bands at 153 k-points) to 20 s (bands at 320 k-points) on 16 vCPUs (Intel Xeon), summing to 65 s.", "BoltzTraP2, band interpolation and Boltzmann transport (10 atoms, 9 bands, 326 irreducible k-points): 7 s on 4 vCPUs (AMD EPYC).", "Together these used 21 vCPU-minutes."]}}